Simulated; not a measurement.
{"title": "Nb dissolved in V₂AlC", "series": ["Guests in V₂AlC, between the sites", "Guests in V₂AlC, on the Al site", "Guests in V₂AlC, on the V site", "Nb in conducting carbides, between the sites", "Nb in conducting carbides, on a metal's site"], "method": "Plane-wave PAW DFT in our DFT code, in a neutral periodic cell of the ideal crystal, of fixed size, at 0 K, with no zero-point energy or spin–orbit coupling. The learned potential PET-OMat-S 1.0 proposed starting structures, and gives none of the values. r²SCAN relaxed them with quicker settings: a 2×2×2 k-mesh, a smearing of 0.2 eV, coarser grids, larger cores for a host's late metals, and plane waves that fade out around 390 eV. r²SCAN's energies are single points at those structures, on a 6×6×5 mesh (interpolated from a coarser one) with that cutoff at 390 eV and a search for lower electronic and magnetic states, and are extrapolated from a smearing of 0.1 eV to none. PBEsol, RPBE and optB86b-vdW gave single points on the coarse mesh, with spin only where r²SCAN has moments and with those structures stretched to each one's own lattice, and take r²SCAN's correction for the mesh.", "definitions": "A solution energy is that of putting one guest atom in the crystal, and is positive where that costs energy. The guest comes from body-centred cubic Nb. A removed host atom joins its own pure element (body-centred cubic V; face-centred cubic Al; diamond), so energies for different sites aren't for one equilibrium. A relaxation volume is by how much the defect would swell the crystal at a fixed shape (which the bulk modulus also assumes), from the cell's pressure. The strain energy is roughly what that swelling would take off the solution energy, and hasn't been taken off.", "known_errors": "These solution energies haven't been checked against measurements. In tests, a final mesh 1.6 times as dense moved 9 solution energies by 0.03 eV on average (0.9% of their size, and 0.06 eV at most). Cells of twice the size moved 15 solution energies by 0.05 eV on average (1.4% of their size, and 0.19 eV at most). VASP in our DFT code's place moved 9 solution energies by 0.01 eV on average (0.3% of their size, and 0.03 eV at most).", "host": {"name": "V₂AlC", "structure": "layered MAX phase", "space_group": "P6_3/mmc (194)", "r²SCAN lattice constants, Å": [2.886, 2.886, 13.119], "r²SCAN bulk modulus, GPa": 185, "supercell": "128 sites, at least 11.54 Å from their images", "formation energy, eV per atom": {"r²SCAN": -0.62, "PBEsol": -0.58, "RPBE": -0.56, "optB86b-vdW": -0.57}}, "sites": {"on the V site": {"solution energy, eV": {"against pure V": {"r²SCAN": 0.34, "PBEsol": 0.32, "RPBE": 0.26, "optB86b-vdW": 0.3}}, "agreement": "r²SCAN, PBEsol, RPBE and optB86b-vdW put it from 0.26 to 0.34 eV, a spread of 24% of r²SCAN's value.", "in r²SCAN": {"guest's nearest atoms' distances, Å": {"C": [2.12, 2.12, 2.12], "Al": [2.74, 2.74, 2.74]}, "guest's moment, μB": 0.0, "relaxation volume, Å³": 6.1, "those distances in the perfect crystal, Å": {"C": [2.01, 2.01, 2.01]}, "guest's distance from the site, Å": 0.1, "largest move of a host atom, Å": 0.09, "strain energy of the fixed cell, eV": 0.01, "atoms around the guest (x y z from it, Å)": "C 1.48 0.85 -1.26; C 0.00 -1.71 -1.26; C -1.48 0.85 -1.26; Al -1.51 -0.87 2.11; Al 0.00 1.74 2.11; Al 1.51 -0.87 2.11; V 1.45 -0.84 -2.36; V 0.00 1.67 -2.36; V -1.45 -0.84 -2.36; V 1.45 -2.52 -0.10; V -1.45 2.52 -0.10; V 2.91 0.00 -0.10; V 1.45 2.52 -0.10; V -1.45 -2.52 -0.10; V -2.91 0.00 -0.10"}}, "on the Al site": {"solution energy, eV": {"against pure Al": {"r²SCAN": 0.9, "PBEsol": 1.02, "RPBE": 0.92, "optB86b-vdW": 0.98}}, "agreement": "r²SCAN, PBEsol, RPBE and optB86b-vdW put it from 0.90 to 1.02 eV, a spread of 13% of r²SCAN's value.", "in r²SCAN": {"guest's nearest atoms' distances, Å": {"V": [2.75, 2.75, 2.75, 2.75, 2.75, 2.75], "Al": [2.88, 2.88, 2.88, 2.88, 2.88, 2.89]}, "guest's moment, μB": 0.0, "relaxation volume, Å³": 4.1, "those distances in the perfect crystal, Å": {"V": [2.72, 2.72, 2.72, 2.72, 2.72, 2.72], "Al": [2.89, 2.89, 2.89, 2.89, 2.89, 2.89]}, "guest's distance from the site, Å": 0.0, "largest move of a host atom, Å": 0.03, "strain energy of the fixed cell, eV": 0.01, "atoms around the guest (x y z from it, Å)": "V 0.00 -1.67 2.18; V 1.44 0.84 2.18; V 0.00 -1.67 -2.18; V -1.45 0.84 2.18; V 1.44 0.84 -2.18; V -1.45 0.84 -2.18; Al 2.88 0.03 0.00; Al 1.42 -2.51 0.00; Al -1.42 -2.51 0.00; Al 1.46 2.49 0.00; Al -1.46 2.49 0.00; Al -2.89 0.03 0.00"}}, "added, as an interstitial": {"solution energy, eV": {"r²SCAN": 4.21, "PBEsol": 4.3, "RPBE": 3.99, "optB86b-vdW": 4.06}, "agreement": "r²SCAN, PBEsol, RPBE and optB86b-vdW put it from 3.99 to 4.30 eV, a spread of 7% of r²SCAN's value.", "in r²SCAN": {"form": "The guest is on a site of V, 0.18 Å from its centre. Empty or shared sites: Al (3.8 Å from the guest), Al (6.3 Å from the guest). An atom of V (3.3 Å from the guest) lies off the sites, 2.26 Å from an atom of Al. An atom of Al (5.0 Å from the guest) lies off the sites, 2.26 Å from an atom of V. An atom of Al (5.4 Å from the guest) lies off the sites, 2.29 Å from an atom of Al.", "guest's nearest atoms' distances, Å": {"C": [2.13, 2.14, 2.16], "Al": [2.72, 2.73]}, "guest's moment, μB": 0.0, "relaxation volume, Å³": 20.9, "atoms around the guest (x y z from it, Å)": "C 1.47 -0.81 -1.31; C -1.49 -0.80 -1.31; C -0.01 1.73 -1.28; Al 1.44 1.08 2.04; Al -1.51 1.01 2.04; Al -0.09 -1.92 2.03; V 1.43 -2.49 -0.19; V 2.90 0.03 -0.11; V -1.46 -2.50 -0.23; V -0.01 -1.61 -2.43; V 1.43 0.88 -2.40; V -1.46 0.88 -2.40; V -2.94 0.03 -0.12; V 1.44 2.58 -0.18; V -1.47 2.57 -0.17; V 2.17 -1.39 1.99", "strain energy of the fixed cell, eV": 0.17}}}, "run_times": ["r²SCAN relaxation of the perfect supercell, in our DFT code (128 atoms): 65 s on 16 vCPUs (AMD EPYC).", "r²SCAN single points at the full cutoff, on the fine mesh with a search for lower electronic states, and on the coarse mesh, in our DFT code (128 atoms): 1,558 s on 16 vCPUs (AMD EPYC).", "single points in PBEsol, RPBE, optB86b-vdW, in our DFT code (128 atoms): 207 s on 8 vCPUs (AMD EPYC).", "relaxations of a reference crystal or molecule in each functional, in our DFT code, 10 runs (1 to 8 atoms): 4 to 51 s each on 8 vCPUs (AMD EPYC, Intel Xeon).", "a search for single sites' forms with the learned potential PET-OMat-S 1.0, which only proposes structures, 2 runs (128 atoms): 60 to 70 s each on 4 vCPUs (AMD EPYC).", "r²SCAN relaxations of one site, in our DFT code, 2 runs (128 atoms): 269 to 270 s each on 8 vCPUs (AMD EPYC 9755).", "r²SCAN single points at the full cutoff, on the fine mesh with a search for lower electronic states, and on the coarse mesh, in our DFT code, 7 runs (128 to 129 atoms): 42 to 68 s each on one H100.", "single points in PBEsol, RPBE, optB86b-vdW, in our DFT code, 3 runs (128 to 129 atoms): 11 to 74 s each on one H100.", "a search for forms and paths with the learned potential PET-OMat-S 1.0, which only proposes structures, 2 runs (129 atoms): 2,598 to 3,293 s each on 8 vCPUs (AMD EPYC, Intel Xeon).", "a stretch of the search for the lowest path, which is many r²SCAN relaxations and elastic bands, in our DFT code, 2 runs (129 atoms): 904 to 2,674 s each on one H100."]}